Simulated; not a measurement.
{"material": "amorphous Si₅₈Y₃₇Al₅ oxynitride with 23% N", "family": "silicate, aluminate and oxynitride glasses", "design": {"Al": 5, "Mg": 0, "Sr": 0, "La": 0, "Y": 37, "Sc": 0, "Ta": 0, "Ti": 0, "nitrogen": 23}, "nominal_atomic_percent": {"Si": 22.26, "Y": 14.2, "Al": 1.92, "O": 47.45, "N": 14.17}, "method": "One small cell of this glass, which a learned potential quenched from the melt. r²SCAN in the DFT code relaxed the atoms without spin, in a cell whose volume the potential had set, and HSE06 was run on the result. A gap lies between a cell's highest filled and lowest empty levels at Γ, so tail and defect states count. The formation energy is from the elements' crystals and O₂ and N₂ molecules, with no correction. The quench is many orders of magnitude faster than any real melt's, and the glass has no hydrogen or pores, so a deposited film may be denser or lighter. This composition may crystallise, unmix or lose nitrogen when it is really melted.", "check_against_measurements": "None of these values has been checked against measurements.", "atoms_in_the_cell": {"Al": 2, "N": 11, "O": 37, "Si": 17, "Y": 11}, "shows_crystalline_order": false, "formation_energy_ev_per_atom": -2.773, "r2scan_gap_ev": 3.434, "hse06_gap_ev": 4.299, "relaxation": {"converged": true, "steps": 10, "energy_change_ev": -0.184, "largest_force_left_ev_per_angstrom": 0.027}, "structure_from_the_learned_potential": {"cubic_cell_side_angstrom": 10.045, "positions_angstrom": {"Al": [[4.419, 9.672, 4.493], [8.637, 4.22, 2.498]], "N": [[7.6, 5.609, 1.897], [4.138, 4.906, 1.864], [3.387, 2.218, 5.856], [8.658, 0.764, 6.156], [0.485, 4.106, 6.12], [0.773, 1.915, 0.4], [1.49, 0.093, 6.565], [7.438, 8.307, 0.655], [2.938, 0.383, 3.726], [0.745, 1.899, 4.488], [7.502, 8.959, 7.823]], "O": [[3.795, 6.231, 9.316], [3.419, 1.101, 8.281], [7.877, 0.956, 2.425], [10.043, 9.423, 4.301], [8.901, 6.716, 9.175], [5.908, 0.662, 4.149], [1.148, 5.687, 8.073], [3.436, 2.537, 0.593], [8.408, 3.325, 4.193], [6.426, 1.524, 7.421], [4.306, 7.996, 3.965], [5.88, 4.457, 4.731], [6.33, 6.751, 5.9], [0.254, 4.305, 3.231], [5.627, 2.501, 2.242], [1.702, 4.48, 1.109], [2.645, 7.609, 6.583], [0.046, 7.838, 6.511], [5.179, 7.28, 1.443], [8.506, 1.236, 9.04], [5.598, 3.681, 9.886], [2.745, 3.204, 3.337], [1.387, 9.448, 1.549], [1.979, 3.434, 8.603], [2.627, 7.125, 1.394], [4.279, 9.667, 6.294], [6.617, 4.18, 7.211], [9.413, 3.663, 8.689], [8.531, 3.236, 0.947], [4.765, 8.934, 9.564], [9.807, 7.332, 1.854], [1.606, 8.601, 8.771], [5.451, 10.004, 1.66], [7.577, 7.784, 3.425], [4.319, 5.242, 6.766], [6.45, 6.687, 8.739], [2.352, 5.83, 3.743]], "Si": [[2.586, 1.903, 4.345], [1.926, 3.115, 0.193], [7.779, 0.592, 7.677], [5.778, 8.673, 0.771], [6.295, 1.022, 2.567], [0.2, 0.558, 5.491], [3.94, 6.345, 0.845], [2.515, 4.645, 2.627], [4.761, 3.414, 1.207], [8.192, 7.244, 1.957], [5.869, 5.202, 6.186], [3.116, 0.754, 6.71], [10.037, 3.461, 4.643], [1.376, 8.501, 7.139], [7.668, 7.79, 9.035], [0.663, 4.19, 7.791], [9.322, 2.396, 9.811]], "Y": [[5.77, 6.382, 3.485], [2.044, 8.242, 3.246], [2.78, 0.018, 0.062], [4.712, 7.653, 7.701], [10.021, 0.723, 2.418], [6.816, 2.379, 5.413], [0.929, 6.873, 9.992], [8.238, 8.367, 5.577], [2.28, 5.601, 5.95], [4.552, 3.028, 7.959], [7.456, 4.879, 9.504]]}}, "structure_relaxed_by_dft": {"cubic_cell_side_angstrom": 10.045, "positions_angstrom": {"Al": [[4.43, 9.645, 4.514], [8.708, 4.223, 2.45]], "N": [[7.649, 5.585, 1.846], [4.028, 4.912, 1.873], [3.384, 2.213, 5.866], [8.675, 0.773, 6.173], [0.526, 4.127, 6.078], [0.796, 1.898, 0.364], [1.505, 0.087, 6.552], [7.453, 8.308, 0.665], [2.958, 0.351, 3.755], [0.764, 1.877, 4.479], [7.506, 8.958, 7.832]], "O": [[3.737, 6.272, 9.332], [3.428, 1.086, 8.285], [7.81, 1.005, 2.469], [10.031, 9.434, 4.301], [8.898, 6.703, 9.18], [5.876, 0.709, 4.188], [1.132, 5.704, 8.039], [3.408, 2.557, 0.564], [8.505, 3.403, 4.146], [6.437, 1.518, 7.385], [4.344, 7.97, 4.001], [5.907, 4.449, 4.742], [6.382, 6.734, 5.911], [0.427, 4.244, 3.164], [5.55, 2.476, 2.205], [1.642, 4.509, 1.033], [2.641, 7.624, 6.64], [0.033, 7.846, 6.528], [5.196, 7.238, 1.428], [8.491, 1.241, 9.049], [5.553, 3.729, 9.893], [2.756, 3.178, 3.322], [1.327, 9.484, 1.568], [1.982, 3.443, 8.555], [2.634, 7.22, 1.388], [4.28, 9.654, 6.312], [6.638, 4.147, 7.195], [9.43, 3.66, 8.657], [8.587, 3.215, 0.938], [4.777, 8.954, 9.588], [9.821, 7.293, 1.862], [1.553, 8.629, 8.789], [5.431, 9.923, 1.756], [7.582, 7.732, 3.415], [4.363, 5.258, 6.785], [6.447, 6.694, 8.774], [2.283, 5.848, 3.759]], "Si": [[2.604, 1.88, 4.344], [1.911, 3.13, 0.139], [7.779, 0.586, 7.679], [5.78, 8.653, 0.791], [6.232, 1.017, 2.594], [0.212, 0.555, 5.496], [3.904, 6.356, 0.864], [2.3, 4.611, 2.67], [4.701, 3.453, 1.211], [8.209, 7.227, 1.944], [5.904, 5.198, 6.191], [3.126, 0.744, 6.712], [0.067, 3.446, 4.622], [1.359, 8.515, 7.152], [7.677, 7.787, 9.046], [0.667, 4.204, 7.75], [9.351, 2.39, 9.78]], "Y": [[5.769, 6.358, 3.478], [2.03, 8.275, 3.25], [2.722, 0.013, 0.072], [4.724, 7.658, 7.737], [9.964, 0.734, 2.427], [6.891, 2.394, 5.406], [0.939, 6.853, 9.99], [8.246, 8.363, 5.577], [2.334, 5.638, 5.969], [4.565, 2.994, 7.934], [7.457, 4.892, 9.535]]}}, "run_times": ["a learned potential's quench at 7 K/ps in LAMMPS, 4 melts to a run, 4 runs (399 to 401 atoms): 4,493 to 4,525 s each on 4 vCPUs (AMD EPYC).", "a learned potential's quench of 6 small cells in LAMMPS (78 atoms): 238 s on 4 vCPUs (AMD EPYC).", "r²SCAN relaxation, 6 runs (78 to 81 atoms): 26 to 62 s each on 16 vCPUs (AMD EPYC, Intel Xeon).", "r²SCAN single point, 6 runs (78 to 81 atoms): 9 to 22 s each on 16 vCPUs (AMD EPYC, Intel Xeon).", "HSE06 single point, 6 runs (78 to 81 atoms): 28 to 82 s each on 16 vCPUs (AMD EPYC, Intel Xeon)."]}